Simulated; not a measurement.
{"series": "Adsorption of SiH2I2 on the Cl-ended (100) faces of Si and Ge", "what_changes": "the share of Ge", "about": "These values are gathered from the members' own records, and the series may have further members that aren't given here. A pair of members is compared in the methods that have both. The methods disagree on it if two put it in opposite orders, each by more than any stated margin, and it's otherwise too close to tell if one is within that margin. Signs are counted likewise. A percentage is null where the mean size is within the margin. Agreement between methods doesn't show that they're right.", "quantities": [{"quantity": "adsorption energy, in eV", "methods_and_checks": ["Plane-wave PAW DFT, with one adsorbate in a periodic slab's cell. A learned potential proposed the poses, r²SCAN+rVV10 relaxed the best, and the other functionals took its lowest structure, which they relaxed again on metals and left as it was elsewhere, so another form may be lower in them. Each value is for the lowest structure found in which the adsorbate stays whole, counted from the clean slab and the free adsorbate, and is negative for binding. A member that reacted in every start, or in effect in its lowest structure, is missing. Reactions weren't searched for and no barrier was calculated, so a member with no remark on a lower product may be only metastable too. Members can also differ in their cell, as each one's coverage shows, and unlike surfaces in their slab's thickness and in how fully they're ended."], "members": [{"member": "Si(100)-(2×1), with one Cl on each dimer atom", "note": "0.8 per nm²; no bond to the surface; the search also met a lower product of a reaction, at -0.47 eV in r²SCAN+rVV10; its class is unchecked against measurements", "r²SCAN+rVV10": -0.33, "rev-vdW-DF2": -0.31, "RPBE-D3": -0.31, "HSE06-D3": -0.47, "ωB97M-V": -0.39}, {"member": "Si₀.₅Ge₀.₅(100)-(2×1), with one Cl on each dimer atom", "note": "0.8 per nm²; no bond to the surface; the search also met a lower product of a reaction, at -0.70 eV in r²SCAN+rVV10; its class is unchecked against measurements", "r²SCAN+rVV10": -0.33, "rev-vdW-DF2": -0.31, "RPBE-D3": -0.31, "HSE06-D3": -0.47, "ωB97M-V": -0.39}, {"member": "Ge(100)-(2×1), with one Cl on each dimer atom", "note": "0.8 per nm²; no bond to the surface; the search also met a lower product of a reaction, at -0.74 eV in r²SCAN+rVV10; its class is unchecked against measurements", "r²SCAN+rVV10": -0.32, "rev-vdW-DF2": -0.29, "RPBE-D3": -0.3, "HSE06-D3": -0.45, "ωB97M-V": -0.38}], "agreement": {"margin": 0.05, "all methods": {"on_each_member's_sign": {"agree": 3, "disagree": 0}, "on_each_pair's_order": {"agree": 0, "disagree": 0, "too_close_to_tell": 3}}, "rev-vdW-DF2 against r²SCAN+rVV10": {"on_each_member's_sign": {"agree": 3, "disagree": 0}, "on_each_pair's_order": {"agree": 0, "disagree": 0, "too_close_to_tell": 3}, "mean_difference": 0.0233, "mean_absolute_difference_as_percent_of_the_mean_size": 7.1, "mean_absolute_difference_in_changes_between_members_as_percent_of_their_mean_size": null}, "RPBE-D3 against r²SCAN+rVV10": {"on_each_member's_sign": {"agree": 3, "disagree": 0}, "on_each_pair's_order": {"agree": 0, "disagree": 0, "too_close_to_tell": 3}, "mean_difference": 0.02, "mean_absolute_difference_as_percent_of_the_mean_size": 6.1, "mean_absolute_difference_in_changes_between_members_as_percent_of_their_mean_size": null}, "HSE06-D3 against r²SCAN+rVV10": {"on_each_member's_sign": {"agree": 3, "disagree": 0}, "on_each_pair's_order": {"agree": 0, "disagree": 0, "too_close_to_tell": 3}, "mean_difference": -0.137, "mean_absolute_difference_as_percent_of_the_mean_size": 41.8, "mean_absolute_difference_in_changes_between_members_as_percent_of_their_mean_size": null}, "ωB97M-V against r²SCAN+rVV10": {"on_each_member's_sign": {"agree": 3, "disagree": 0}, "on_each_pair's_order": {"agree": 0, "disagree": 0, "too_close_to_tell": 3}, "mean_difference": -0.06, "mean_absolute_difference_as_percent_of_the_mean_size": 18.4, "mean_absolute_difference_in_changes_between_members_as_percent_of_their_mean_size": null}}}]}